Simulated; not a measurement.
{"material": "I-42d CuPN₂(100) on Pnma MgB₄(100)", "family": "junctions of semiconductors and insulators", "design": {"substrate": "MgB4", "film": "CuPN2", "fit": 1}, "method": "One abrupt interface between two stoichiometric slabs in vacuum, at 0 K, with the film strained to the substrate. Indices are on the axes of each space group's standard setting. Each crystal was relaxed beforehand in r²SCAN+rVV10 in VASP. The learned potential PET-MAD ranked its faces and endings, and with D3 chose the arrangement, and but for magnetic metals and some other magnets set the film's thinning and inner displacements and each slab's far face, which DFT holds as they are. r²SCAN+rVV10 in our DFT code (PAW, 480 eV, dipole correction) relaxed up to 6 Å on each side of the interface, and the same atoms of each slab alone, for up to three pairs of endings. The values are those of the pair with the highest work of separation less the cost of its two cuts, which is the potential's less what the bare slabs gain in DFT. Band edges are those of the unstrained bulk crystals in HSE06, plus any spin–orbit shift, lined up by the atoms' potentials in each slab's middle, and followed to the interface along any field there. The spin–orbit shifts of CuPN₂ are from r²SCAN in VASP. A bare slab's levels follow its field only until a band edge reaches the Fermi level, but the dipole follows it all the way, as the joined cell's levels do.", "check_against_measurements": {"summary": "The valence offsets were compared with published measurements on 103 pairs, whatever face was measured, and the conduction offsets on 40, many of them derived from measured gaps. They were 0.91 and 0.93 eV off (root mean square). Half of the valence offsets were within 0.38 eV, but 19 missed by over 1 eV, and the worst by 3.9 eV. Sorted afterwards, those with a face that is said to be made neutral by a partly filled plane, or with a warning of a field, did no better than predicting no change, and those with a gap of over 6 eV were about 1.2 eV off. The work and the dipole are unchecked. About a fifth of the library was added after this comparison: most of its magnets, ordered alloys and semimetals, every crystal of over 24 atoms, and those with Pr, Nd or a noble gas.", "properties": {"valence offset": {"bar": "missed, with a mean error in a change of 0.92 eV, against a bar of 0.35 and 1.76 for predicting no change", "least_change_taken_as_resolved": "0.95 eV"}, "conduction offset": {"bar": "missed, with a mean error in a change of 0.70 eV, against a bar of 0.35 and 1.42 for predicting no change", "least_change_taken_as_resolved": "0.95 eV"}}}, "known_limit": "Our DFT code often warns that a k-mesh, which is shifted off Γ, lacks the crystal's symmetry. For 107 bulk crystals with that warning, the HSE06 gaps were within 0.1 eV of VASP's. Its effect on the slabs is untested.", "warnings": ["Nothing tests how far the two crystals would react in time, or whether this interface could be grown. Other faces, endings or oxygen contents can give very different values."], "caution": "Some of these results are doubtful; see the notes after them.", "substrate": {"formula": "MgB4", "space_group": "Pnma", "lattice_lengths_A": [5.467, 4.377, 7.393], "face": "(100)", "cells_in_the_ending": 1, "outer_planes_before_relaxing": "MgB, B₂ at 0.5 Å, B at 1.0 Å, B at 1.3 Å", "on_the_relaxed_bare_face": "each element's outermost atom lies at a depth of 0.0 Å for B and 0.0 Å for Mg", "hse06_gap_eV": 0.66, "r2scan_rvv10_gap_without_spin_orbit_coupling_eV": 0.44, "spin_orbit_coupling_included": false, "bare_ionisation_energy_eV": null, "bare_electron_affinity_eV": null}, "film": {"formula": "CuPN2", "space_group": "I-42d", "lattice_lengths_A": [4.45, 4.45, 7.667], "face": "(100)", "cells_in_the_ending": 1, "outer_planes_before_relaxing": "CuP, N at 0.7 Å, N₂ at 1.1 Å, N at 1.5 Å (the cut goes through a plane of Cu₂P₂, and leaves it partly filled, with CuP)", "on_the_relaxed_bare_face": "each element's outermost atom lies at a depth of 0.0 Å for P, 0.0 Å for Cu and 0.5 Å for N", "note": "The lattice lengths are the unstrained crystal's, and the bare levels the strained film's.", "hse06_gap_eV": 3.29, "r2scan_rvv10_gap_without_spin_orbit_coupling_eV": 2.12, "spin_orbit_coupling_included": true, "bare_ionisation_energy_eV": 6.2, "bare_electron_affinity_eV": 2.91}, "fit": "1 cell of CuPN₂(100) on 1 of MgB₄(100), with [010] along [010], in 32.4 Å² and 144 atoms; the film is strained by −1.6% and −3.6% in the plane and +2.9% along its normal", "values": {"valence_offset_eV": -2.01, "conduction_offset_eV": 0.62, "work_of_separation_J_per_m2": 2.17, "shortest_distance_across_A": 1.85, "interface_dipole_eV": 1.23, "alignment": "straddling (type I), with the lower conduction edge in MgB₄ and the higher valence edge in MgB₄"}, "standard_errors": {}, "definitions": {"valence_offset_eV": "The film's valence edge less the substrate's.", "conduction_offset_eV": "The film's conduction edge less the substrate's.", "work_of_separation_J_per_m2": "The energy to part the interface into two relaxed slabs, with the film still strained.", "shortest_distance_across_A": "The shortest distance between an atom of the substrate and one of the film.", "interface_dipole_eV": "How far joining raises the film's levels against the substrate's, from where a common vacuum level puts them."}, "search": ["the learned potential PET-MAD, with D3's dispersion, relaxed 32 placings, and has a work of separation of 2.54 J/m² for this one", "MgB₄ ends, before relaxing and in one cell of its face, in MgB, B₂ at 0.5 Å, B at 1.0 Å, B at 1.3 Å", "CuPN₂ ends, before relaxing and in one cell of its face, in CuP, N at 0.7 Å, N₂ at 1.1 Å, N at 1.5 Å (the cut goes through a plane of Cu₂P₂, and leaves it partly filled, with CuP)"], "other_endings": [], "bonding": "shortest distance across 1.85 Å (P–B, the film's atom first); contacts within 1.17 times their covalent radii and 0.7 Å of both atoms' shortest: P–B 3.1 per nm² at 1.85 Å, Cu–B 9.3 per nm² at 2.03–2.17 Å, N–Mg 9.3 per nm² at 2.11–2.40 Å", "structure": {"cell_A": [[4.377, 0.0, 0.0], [0.0, 7.393, 0.0], [0.0, 0.0, 53.76]], "symbols": "Mg B B B B B B B B Mg Mg B B B B B B B B Mg Mg B B B B B B B B Mg Mg B B B B B B B B Mg Mg B B B B B B B B Mg Mg B B B B B B B B Mg Mg B B B B B B B B Mg Mg B B B B B B B B Mg Cu P N N N N Cu Cu P P N N N N Cu Cu P P N N N N Cu Cu P P N N N N Cu Cu P P N N N N Cu Cu P P N N N N Cu Cu P P N N N N Cu Cu P P N N N N Cu P", "substrate_atoms": 80, "positions_from_the_learned_potential_A": [[1.1, 6.39, 6.76], [1.09, 2.84, 6.76], [0.28, 4.25, 6.79], [1.9, 4.25, 6.79], [1.09, 1.24, 7.25], [3.28, 5.04, 7.23], [4.12, 0.55, 8.01], [2.45, 0.55, 8.01], [3.28, 6.38, 8.3], [3.28, 2.72, 7.98], [1.1, 4.65, 9.06], [1.09, 1.08, 9.08], [0.25, 6.91, 9.39], [1.93, 6.91, 9.38], [1.09, 2.53, 9.95], [3.28, 6.22, 10.16], [4.12, 3.22, 10.67], [2.45, 3.23, 10.67], [3.28, 4.79, 11.13], [3.28, 1.03, 11.17], [1.09, 6.37, 11.66], [1.09, 2.6, 11.7], [0.25, 4.16, 12.15], [1.93, 4.16, 12.15], [1.09, 1.13, 12.62], [3.28, 4.82, 12.94], [4.12, 0.46, 13.42], [2.44, 0.46, 13.42], [3.28, 6.3, 13.86], [3.28, 2.67, 13.91], [1.09, 4.72, 14.39], [1.09, 1.09, 14.43], [0.25, 6.93, 14.88], [1.93, 6.93, 14.88], [1.09, 2.57, 15.36], [3.28, 6.27, 15.68], [4.12, 3.23, 16.15], [2.44, 3.23, 16.15], [3.28, 4.79, 16.6], [3.28, 1.03, 16.64], [1.09, 6.37, 17.13], [1.09, 2.6, 17.17], [0.25, 4.16, 17.61], [1.93, 4.16, 17.61], [1.09, 1.13, 18.09], [3.28, 4.82, 18.41], [4.12, 0.46, 18.89], [2.44, 0.46, 18.89], [3.28, 6.3, 19.33], [3.28, 2.67, 19.37], [1.09, 4.72, 19.86], [1.09, 1.09, 19.9], [0.25, 6.93, 20.35], [1.93, 6.93, 20.35], [1.09, 2.57, 20.82], [3.28, 6.27, 21.14], [4.12, 3.23, 21.62], [2.44, 3.23, 21.62], [3.28, 4.79, 22.06], [3.28, 1.03, 22.11], [1.1, 6.37, 22.68], [1.1, 2.62, 22.66], [0.26, 4.16, 23.11], [1.93, 4.17, 23.1], [1.09, 1.16, 23.58], [3.28, 4.85, 23.86], [4.13, 0.47, 24.36], [2.44, 0.46, 24.36], [3.28, 6.33, 24.73], [3.21, 2.64, 24.78], [1.05, 4.77, 25.72], [1.09, 1.06, 25.4], [0.25, 6.96, 25.83], [1.94, 6.95, 25.84], [1.04, 2.47, 26.36], [3.3, 6.25, 26.55], [4.02, 3.18, 26.88], [2.42, 3.19, 26.94], [3.35, 4.7, 27.27], [3.02, 0.89, 28.29], [4.35, 6.36, 46.23], [0.46, 3.04, 47.0], [4.34, 4.47, 46.42], [1.31, 2.33, 45.71], [2.02, 6.2, 45.7], [3.85, 0.56, 45.25], [2.8, 3.49, 45.92], [1.02, 4.78, 44.74], [2.69, 7.05, 44.52], [0.57, 1.52, 44.52], [1.66, 0.63, 43.67], [3.48, 6.13, 43.36], [4.17, 2.46, 43.41], [1.63, 4.28, 42.98], [0.53, 7.06, 42.29], [2.76, 1.54, 42.27], [0.52, 3.34, 42.28], [2.74, 5.21, 42.27], [3.81, 4.27, 41.46], [1.26, 2.44, 41.11], [1.99, 6.13, 41.12], [3.81, 0.59, 40.72], [2.72, 3.4, 39.97], [0.53, 5.17, 39.97], [2.72, 7.04, 39.97], [0.53, 1.52, 39.97], [1.62, 0.58, 39.22], [3.45, 6.13, 38.82], [4.17, 2.43, 38.82], [1.62, 4.28, 38.43], [0.53, 7.09, 37.68], [2.72, 1.47, 37.68], [0.53, 3.34, 37.68], [2.72, 5.22, 37.68], [3.81, 4.28, 36.93], [1.26, 2.44, 36.53], [1.99, 6.13, 36.53], [3.81, 0.59, 36.14], [2.72, 3.4, 35.39], [0.53, 5.17, 35.39], [2.72, 7.04, 35.39], [0.53, 1.52, 35.39], [1.62, 0.58, 34.64], [3.45, 6.13, 34.24], [4.17, 2.43, 34.24], [1.62, 4.27, 33.88], [0.56, 7.06, 33.15], [2.67, 1.53, 33.1], [0.54, 3.33, 33.08], [2.7, 5.21, 33.11], [3.8, 4.27, 32.35], [1.29, 2.47, 31.93], [1.94, 6.1, 31.99], [3.84, 0.57, 31.76], [2.82, 3.33, 30.6], [0.37, 5.18, 30.79], [2.7, 7.12, 30.94], [0.49, 1.49, 30.81], [1.64, 0.59, 30.12], [3.5, 6.42, 29.69], [4.05, 2.16, 29.64], [1.57, 4.45, 29.52], [0.97, 2.99, 28.41], [2.95, 5.03, 29.05]], "relaxed_positions_A": [[1.1, 6.39, 6.76], [1.09, 2.84, 6.76], [0.28, 4.25, 6.79], [1.9, 4.25, 6.79], [1.09, 1.24, 7.25], [3.28, 5.04, 7.23], [4.12, 0.55, 8.01], [2.45, 0.55, 8.01], [3.28, 6.38, 8.3], [3.28, 2.72, 7.98], [1.1, 4.65, 9.06], [1.09, 1.08, 9.08], [0.25, 6.91, 9.39], [1.93, 6.91, 9.38], [1.09, 2.53, 9.95], [3.28, 6.22, 10.16], [4.12, 3.22, 10.67], [2.45, 3.23, 10.67], [3.28, 4.79, 11.13], [3.28, 1.03, 11.17], [1.09, 6.37, 11.66], [1.09, 2.6, 11.7], [0.25, 4.16, 12.15], [1.93, 4.16, 12.15], [1.09, 1.13, 12.62], [3.28, 4.82, 12.94], [4.12, 0.46, 13.42], [2.44, 0.46, 13.42], [3.28, 6.3, 13.86], [3.28, 2.67, 13.91], [1.09, 4.72, 14.39], [1.09, 1.09, 14.43], [0.25, 6.93, 14.88], [1.93, 6.93, 14.88], [1.09, 2.57, 15.36], [3.28, 6.27, 15.68], [4.12, 3.23, 16.15], [2.44, 3.23, 16.15], [3.28, 4.79, 16.6], [3.28, 1.03, 16.64], [1.09, 6.37, 17.13], [1.09, 2.6, 17.17], [0.25, 4.16, 17.61], [1.93, 4.16, 17.61], [1.09, 1.13, 18.09], [3.28, 4.82, 18.41], [4.12, 0.46, 18.89], [2.44, 0.46, 18.89], [3.28, 6.3, 19.33], [3.28, 2.67, 19.37], [1.09, 4.72, 19.86], [1.09, 1.09, 19.9], [0.25, 6.93, 20.35], [1.93, 6.93, 20.35], [1.09, 2.57, 20.82], [3.28, 6.27, 21.14], [4.12, 3.23, 21.62], [2.44, 3.23, 21.62], [3.28, 4.79, 22.06], [3.28, 1.03, 22.11], [1.09, 6.34, 22.77], [1.09, 2.62, 22.64], [0.25, 4.17, 23.08], [1.93, 4.17, 23.08], [1.09, 1.16, 23.54], [3.28, 4.85, 23.86], [4.12, 0.5, 24.33], [2.43, 0.48, 24.34], [3.28, 6.34, 24.71], [3.18, 2.67, 24.8], [1.06, 4.85, 26.06], [1.08, 1.08, 25.35], [0.24, 6.97, 25.77], [1.93, 6.97, 25.78], [1.05, 2.46, 26.35], [3.28, 6.27, 26.54], [4.02, 3.14, 26.93], [2.4, 3.16, 26.99], [3.31, 4.67, 27.27], [3.09, 0.86, 28.34], [4.38, 6.33, 46.31], [0.48, 3.01, 47.09], [4.36, 4.44, 46.51], [1.33, 2.3, 45.8], [2.04, 6.17, 45.79], [3.87, 0.53, 45.33], [2.82, 3.46, 46.01], [1.04, 4.75, 44.83], [2.71, 7.02, 44.6], [0.59, 1.49, 44.61], [1.68, 0.6, 43.76], [3.5, 6.1, 43.45], [4.19, 2.42, 43.5], [1.65, 4.25, 43.07], [0.56, 7.02, 42.37], [2.78, 1.51, 42.35], [0.54, 3.31, 42.37], [2.76, 5.18, 42.36], [3.83, 4.24, 41.55], [1.28, 2.4, 41.2], [2.01, 6.1, 41.2], [3.83, 0.55, 40.81], [2.74, 3.36, 40.06], [0.55, 5.14, 40.06], [2.74, 7.01, 40.06], [0.55, 1.49, 40.06], [1.65, 0.55, 39.31], [3.47, 6.1, 38.91], [4.2, 2.4, 38.91], [1.64, 4.25, 38.52], [0.56, 7.06, 37.77], [2.74, 1.44, 37.77], [0.55, 3.31, 37.77], [2.74, 5.19, 37.77], [3.83, 4.25, 37.01], [1.28, 2.4, 36.62], [2.01, 6.1, 36.62], [3.83, 0.55, 36.23], [2.74, 3.36, 35.48], [0.55, 5.14, 35.48], [2.74, 7.01, 35.48], [0.55, 1.49, 35.48], [1.65, 0.55, 34.72], [3.47, 6.1, 34.33], [4.2, 2.4, 34.33], [1.64, 4.24, 33.95], [0.58, 7.05, 33.22], [2.69, 1.48, 33.18], [0.56, 3.3, 33.16], [2.73, 5.18, 33.19], [3.82, 4.24, 32.43], [1.3, 2.44, 31.99], [1.99, 6.08, 32.06], [3.86, 0.55, 31.8], [2.8, 3.31, 30.58], [0.43, 5.14, 30.92], [2.73, 7.08, 30.98], [0.51, 1.46, 30.87], [1.66, 0.56, 30.17], [3.52, 6.36, 29.74], [4.08, 2.14, 29.69], [1.55, 4.45, 29.56], [0.96, 2.96, 28.46], [2.95, 5.01, 29.05]], "largest_force_eV_per_A": 0.045}, "notes_on_the_results": {"warnings": ["The slab of MgB₄ carries a field, by which its levels are put 0.28 eV higher at the interface than in its middle. The values are less sure for that.", "Alone, the slab of MgB₄ has states deep in its gap, as a face that isn't fully reconstructed does. Its bare levels, the dipole and the work may therefore be far from a real surface's, and so may the line-up where the crystals hardly bond.", "In the slab of CuPN₂, the elements' potentials have shifted from the bulk's by amounts that differ by 0.27 eV, and their mean places its edges.", "Alone, the slab of CuPN₂ has states deep in its gap, as a face that isn't fully reconstructed does. Its bare levels, the dipole and the work may therefore be far from a real surface's, and so may the line-up where the crystals hardly bond.", "The joined cell has next to no gap in r²SCAN, so the offsets depend on how the states there are filled.", "The joined cell has rearranged, moving an atom of Cu in CuPN₂ by 2.3 Å, and another search could end elsewhere.", "Alone, the slab of MgB₄ has rearranged, moving an atom of Mg by 1.4 Å. Its bare levels are that slab's, and the work is measured against it.", "Alone, the slab of CuPN₂ has rearranged, moving an atom of Cu by 2.7 Å. Its bare levels are that slab's, and the work is measured against it."], "why_null": "Values of bare_ionisation_energy_eV and bare_electron_affinity_eV that aren't known to be sound are left out."}, "run_times": ["structure search with the learned potential PET-MAD and D3 (144 atoms): 416 s on 16 vCPUs (AMD EPYC).", "r²SCAN+rVV10 potentials and edges of a bulk crystal in our DFT code, 2 runs (8 to 20 atoms): 4 to 6 s each on 16 vCPUs (AMD EPYC).", "HSE06 band edges of a bulk crystal in our DFT code, 2 runs (8 to 20 atoms): 6 to 8 s each on 16 vCPUs (AMD EPYC).", "r²SCAN+rVV10 relaxation of a slab in our DFT code, 3 runs (64 to 144 atoms): 89 to 250 s each on 16 vCPUs (AMD EPYC).", "r²SCAN+rVV10 single point of a slab in our DFT code, 3 runs (64 to 144 atoms): 31 to 181 s each on 16 vCPUs (AMD EPYC).", "HSE06 band edges of MgB₄, at listed points and over the zone, in our DFT code (20 atoms): 13 s on 16 vCPUs (AMD EPYC).", "HSE06 band edges of CuPN₂, at listed points and over the zone, in our DFT code (8 atoms): 13 s on 16 vCPUs (AMD EPYC)."]}